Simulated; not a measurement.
{"property": "migration barrier, by several methods", "host": "RbBr", "host_structure": "rock-salt", "defect": "vacancy of Br", "charge": 1, "unpaired_electrons": 0, "definition": "One hop of an atom of Br into the fully charged vacancy, over the shortest distance between two sites of that element (in r²SCAN's perfect crystal, 4.90 Å), counted from the lower of its two ends. It had one elastic band, and no other path or form was sought, so it needn't be the barrier to long-range diffusion. That charge needn't be the stable one.", "in_every_method": "The structures are r²SCAN's, in fixed supercells on the host's r²SCAN lattice, and the other methods' values are at those. A method shares the doubts of those that it builds on. There is no zero-point, thermal or spin–orbit term, and the two functionals have no added dispersion term. The supercells have no spin polarisation. A charged cell has a uniform background, and no correction, which would nearly cancel in a barrier.", "check_against_measurements": "The measured barriers were in cubic halides, LiH, MgO and SrTiO₃, and all but one were under 1 eV, so they say little of other oxides, nitrides or higher charges, whose errors may be several times as large.", "methods": [{"method": "r²SCAN", "program": "dft", "how": "Plane-wave PAW DFT at 520 eV, in 216 sites. The structures were relaxed with Γ alone, and the value is from single points with one mean-value k-point.", "known_error": "It missed 18 measured barriers of vacancies in simple salts and oxides by 0.10 eV on average (at worst 0.34 too low).", "barrier_eV": 0.63, "energies_of_the_band's_images_as_relaxed_eV": [0.0, 0.1, 0.44, 0.63, 0.44, 0.1, 0.0]}, {"method": "HSE06", "program": "dft", "how": "r²SCAN's value, plus the change from r²SCAN to HSE06 in self-consistent single points, in 64 sites at 520 eV with one mean-value k-point.", "known_error": "It missed 18 measured barriers of vacancies in simple salts and oxides by 0.12 eV on average (at worst 0.38 too low).", "barrier_eV": 0.61}, {"method": "RPA+ on r²SCAN's orbitals", "program": "dft", "how": "r²SCAN's value, plus the change from r²SCAN to exact exchange with random-phase correlation and a local short-range correction, evaluated once on r²SCAN's orbitals. That is for the whole cell of 64 sites at 500 eV, without the cores' correlation, at the one k-point (½, ½, 0).", "known_error": "It missed 18 measured barriers of vacancies in simple salts and oxides by 0.09 eV on average (at worst 0.33 too low). Another k-point moved its change by up to 0.24 eV in a test with a small gap, and by 0.03 or less in four others.", "barrier_eV": 0.69, "each_run_with_its_scf": ["17.2 minutes on 32 vCPUs, with 18 GiB", "22.6 minutes on 32 vCPUs, with 18 GiB"]}, {"method": "RPA+ on HSE06's orbitals", "program": "dft", "how": "HSE06's value, plus the change from HSE06 to exact exchange with random-phase correlation and a local short-range correction, evaluated once on HSE06's orbitals. That is for the whole cell of 64 sites at 500 eV, without the cores' correlation, at the one k-point (½, ½, 0).", "known_error": "It missed 18 measured barriers of vacancies in simple salts and oxides by 0.09 eV on average (at worst 0.34 too low). Other k-points moved its change by up to 0.05 eV in five hops in Si and Ge.", "barrier_eV": 0.68, "each_run_with_its_scf": ["22.6 minutes on 32 vCPUs, with 25 GiB", "26.1 minutes on 32 vCPUs, with 25 GiB"]}, {"method": "CCSD(T) embedded in RPA+", "program": "dft", "how": "The value in RPA+ on HSE06's orbitals, plus the change when coupled cluster with singles, doubles and perturbative triples replaces it for 64 electrons on and around 1 Br and 7 Rb, in the same cell and at the same k-point. It keeps about 8 to 11 virtual natural orbitals for each occupied one, with an MP2 correction for more. The rest of the crystal stays in RPA+.", "known_error": "It missed 18 measured barriers of vacancies in simple salts and oxides by 0.09 eV on average (at worst 0.34 too low). A larger region or more virtual orbitals moved it by up to 0.03 eV in five simple closed-shell hops.", "barrier_eV": 0.68, "each_run_with_its_scf_and_rpa": ["31.7 minutes on 60 vCPUs, with 66 GiB", "64.9 minutes on 60 vCPUs, with 65 GiB"]}], "warnings_in_those_runs": {"correlation_precision": "With these settings, the correlated method runs partly below double precision."}, "structures": {"about": "r²SCAN's places in the smaller cell, in Å, of the atoms near the change, at the minimum and then at the saddle, where like atoms are paired by nearness. A star marks CCSD(T)'s region.", "unit_cell_ang": [[6.926, 0.0, 0.0], [0.0, 6.926, 0.0], [0.0, 0.0, 6.926]], "supercell_ang": [[13.851, 0.0, 0.0], [0.0, 13.851, 0.0], [0.0, 0.0, 13.851]], "atoms": ["Br* 0.00 0.00 0.00 → -1.67 0.30 1.67", "Rb* -3.41 0.00 -0.25 → -3.89 0.01 -0.54", "Rb* 0.25 0.00 3.41 → 0.54 0.01 3.89", "Rb* 0.07 3.48 -0.07 → -0.16 3.43 0.16", "Rb* 0.07 -3.48 -0.07 → -0.10 -3.54 0.10", "Rb* 0.08 0.00 -3.52 → 0.00 -0.01 -3.47", "Rb* 3.52 0.00 -0.08 → 3.47 0.00 0.01", "Rb* -3.40 3.65 3.40 → -3.19 3.43 3.19"]}, "run_times": ["r²SCAN relaxation of the crystal, in the DFT code (8 atoms): 13 s on 16 vCPUs (AMD EPYC).", "r²SCAN relaxation, in the DFT code, 4 runs (63 to 215 atoms): 20 to 106 s each on 16 vCPUs (AMD EPYC).", "r²SCAN elastic band, in the DFT code, 2 runs (63 to 215 atoms): 81 to 255 s each on 32 vCPUs (AMD EPYC).", "r²SCAN single point, in the DFT code, 4 runs (63 to 215 atoms): 13 to 123 s each on 16 vCPUs (AMD EPYC).", "HSE06 single point, in the DFT code, 2 runs (63 atoms): 80 to 85 s each on 16 vCPUs (AMD EPYC).", "RPA+ single point on r²SCAN's orbitals, in the DFT code, 2 runs (63 atoms): 1,034 to 1,359 s each on 32 vCPUs (AMD EPYC).", "RPA+ single point on HSE06's orbitals, in the DFT code, 2 runs (63 atoms): 1,356 to 1,567 s each on 32 vCPUs (AMD EPYC).", "CCSD(T) within RPA+ single point on HSE06's orbitals, in the DFT code, 2 runs (63 atoms): 1,903 to 3,896 s each on 60 vCPUs (AMD EPYC, Intel Xeon)."]}